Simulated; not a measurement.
{"material": "R-3m PdCoO₂(01-12) on P4mm BaTiO₃(110)", "family": "metals on semiconductors and insulators", "design": {"substrate": "BaTiO3", "film": "PdCoO2", "fit": 1}, "method": "One abrupt interface between two stoichiometric slabs in vacuum, at 0 K, with the film strained to the substrate. Indices are on the axes of each space group's standard setting. Each crystal was relaxed beforehand in r²SCAN+rVV10 in VASP. The learned potential PET-MAD ranked its faces and endings, and with D3 chose the arrangement, and but for magnetic metals and some other magnets set the film's thinning and inner displacements and each slab's far face, which DFT holds as they are. r²SCAN+rVV10 in our DFT code (PAW, 480 eV, dipole correction) relaxed up to 6 Å on each side of the interface, and the same atoms of each slab alone, for up to three pairs of endings. The values are those of the pair with the highest work of separation less the cost of its two cuts, which is the potential's less what the bare slabs gain in DFT. Band edges are those of the unstrained bulk crystals in HSE06, plus any spin–orbit shift from r²SCAN in VASP, lined up by the atoms' potentials in each slab's middle, and followed to the interface along any field there.", "check_against_measurements": {"summary": "The barriers were compared with published measurements on 249 pairs, whatever face was measured and with a pair's two barriers related by its measured gap, and were 0.45 eV off for electrons and 0.53 for holes (root mean square), with the largest misses on wide gaps. Their differences between two substrates under one metal beat predicting none, though for electrons only narrowly without the gaps of over 5 eV, but those between two metals on one substrate didn't: they were 0.44 eV off against 0.38, though 70% of those measured at 0.2 eV or more had the right sign. The works were compared with those of 62 pairs, mostly from liquid drops on ceramics or glass and then raised by 28% (the median by which the solid metals' calculated surface energies exceed their liquids' measured surface tensions), and were 0.76 J/m² too high on average, most of all on nitrides, SiC and diamond, and their differences were worse than predicting none (1.04 against 0.54 J/m²). The dipole is unchecked. Where two metals' barriers were calculated to differ by 0.65 eV or more, the measured difference was typically a third of that, so a ranking of metals is the calculation's, and may not hold in real contacts. The 25 electron barriers that were calculated at 0.6 eV or less, with 1.5 eV or more for holes, were 0.5 eV too low on average. About a fifth of the library was added after this comparison: most of its magnets, ordered alloys and semimetals, every crystal of over 24 atoms, and those with Pr, Nd or a noble gas. Eleven electron barriers with those metals, seven of them Cr's, were then 0.77 eV off, or 0.43 without Cr on BN, which was 2.2 eV too low. Three more were stopped unfinished.", "properties": {"electron barrier": {"bar": "missed, with an error in a change of substrate of 0.63 eV, against a bar of 0.40 and 1.31 for predicting no change", "least_change_taken_as_resolved": "0.65 eV"}, "hole barrier": {"bar": "missed, with an error in a change of substrate of 0.80 eV, against a bar of 0.40 and 1.71 for predicting no change", "least_change_taken_as_resolved": "0.8 eV"}}, "failed": {"a barrier's change between two metals on one substrate": "an error of 0.44 eV, against a bar of 0.40 and 0.38 for predicting no change", "work of separation": "an error in a change of 1.04 J/m², against a bar of 0.45 and 0.54 for predicting no change"}}, "warnings": ["Nothing tests how far the two crystals would react in time, or whether this interface could be grown. Other faces, endings or oxygen contents can give very different values."], "caution": "Some of these results are doubtful; see the notes after them.", "substrate": {"formula": "BaTiO3", "space_group": "P4mm", "lattice_lengths_A": [3.976, 3.976, 4.038], "face": "(110)", "cells_in_the_ending": 1, "outer_planes_before_relaxing": "O, BaTiO at 1.4 Å, O₂ at 2.8 Å (the cut goes through a plane of O₂, and leaves it partly filled, with O)", "on_the_relaxed_bare_face": "each element's outermost atom lies at a depth of 0.0 Å for O, 1.0 Å for Ba and 1.2 Å for Ti", "hse06_gap_eV": 3.28, "r2scan_rvv10_gap_without_spin_orbit_coupling_eV": 2.21, "spin_orbit_coupling_included": true, "bare_ionisation_energy_eV": 6.91, "bare_electron_affinity_eV": 3.62}, "film": {"formula": "PdCoO2", "space_group": "R-3m", "lattice_lengths_A": [2.817, 2.817, 17.74], "face": "(01-12)", "cells_in_the_ending": 1, "outer_planes_before_relaxing": "O, PdCo at 0.5 Å, O at 1.1 Å, O at 2.4 Å", "on_the_relaxed_bare_face": "each element's outermost atom lies at a depth of 0.0 Å for O, 0.6 Å for Co and 0.6 Å for Pd", "note": "The lattice lengths are the unstrained crystal's, and the bare levels the strained film's.", "bare_work_function_eV": 5.1}, "fit": "4 cells of PdCoO₂(01-12) on 3 of BaTiO₃(110), with [2-1-10] along [1-10], in 68.1 Å² and 185 atoms; the film is strained by −0.2% and −1.2% in the plane and +0.8% along its normal", "values": {"electron_barrier_eV": 0.2, "hole_barrier_eV": 3.08, "work_of_separation_J_per_m2": 0.92, "shortest_distance_across_A": 1.88, "interface_dipole_eV": 1.28}, "standard_errors": {"electron_barrier_eV": 0.2, "hole_barrier_eV": 0.2, "interface_dipole_eV": 0.2}, "definitions": {"electron_barrier_eV": "The substrate's conduction edge less the Fermi level.", "hole_barrier_eV": "The Fermi level less the substrate's valence edge.", "work_of_separation_J_per_m2": "The energy to part the interface into two relaxed slabs, with the film still strained.", "shortest_distance_across_A": "The shortest distance between an atom of the substrate and one of the film.", "interface_dipole_eV": "How far joining raises the film's levels against the substrate's, from where a common vacuum level puts them.", "standard_errors": "Rough allowances for tied endings, a field in a slab, charge in r²SCAN's bands or a semimetal's gap on the k-mesh. They aren't statistical, and leave out the method's own error."}, "search": ["the learned potential PET-MAD, with D3's dispersion, relaxed 32 placings, and has a work of separation of 0.96 J/m² for this one", "BaTiO₃ ends, before relaxing and in one cell of its face, in O, BaTiO at 1.4 Å, O₂ at 2.8 Å (the cut goes through a plane of O₂, and leaves it partly filled, with O)", "PdCoO₂ ends, before relaxing and in one cell of its face, in O, PdCo at 0.5 Å, O at 1.1 Å, O at 2.4 Å"], "other_endings": [], "bonding": "shortest distance across 1.88 Å (Co–O, the film's atom first); contacts within 1.17 times their covalent radii and 0.7 Å of both atoms' shortest: Co–O 2.9 per nm² at 1.88–1.99 Å, Pd–O 1.5 per nm² at 2.40 Å, O–Ba 2.9 per nm² at 2.59–2.78 Å, Pd–Ba 1.5 per nm² at 3.14 Å, Co–Ba 1.5 per nm² at 3.76 Å", "structure": {"cell_A": [[0.0, 5.623, 0.0], [-12.114, 0.0, 0.0], [0.0, 0.0, 44.8]], "symbols": "O Ba Ti O O O Ba Ti O O O Ba Ti O O O Ba Ti O O O Ba Ti O O O Ba Ti O O O Ba Ti O O O Ba Ti O O O Ba Ti O O O Ba Ti O O O Ba Ti O O O Ba Ti O O O Ba Ti O O O Ba Ti O O O Ba Ti O O O Ba Ti O O O Ba Ti O O O Ba Ti O O O Ba Ti O O O Ba Ti O O O Ba Ti O O O Co Pd O O Co Pd O O Co Pd O O Co Pd O O Co Pd O O Co Pd O O Co Pd O O Co Pd O O Co Pd O O Co Pd O O Co Pd O O Co Pd O O Co Pd O O Co Pd O O Co Pd O O Co Pd O O Co Pd O O Co Pd O O Co Pd O O Co Pd O", "substrate_atoms": 105, "positions_from_the_learned_potential_A": [[-6.1, 1.4, 6.79], [-8.08, 5.62, 7.81], [-6.02, 2.59, 8.06], [-4.11, 2.93, 7.97], [-6.12, 4.35, 9.3], [-6.09, 1.46, 9.46], [-8.06, 2.79, 10.81], [-5.97, 5.54, 10.77], [-4.13, 5.61, 10.77], [-6.1, 1.41, 12.19], [-6.1, 4.22, 12.19], [-8.06, 0.0, 13.6], [-5.99, 2.81, 13.6], [-4.12, 2.81, 13.6], [-6.1, 4.22, 15.01], [-6.1, 1.41, 15.01], [-8.06, 2.81, 16.41], [-5.99, 0.0, 16.41], [-4.12, 0.0, 16.41], [-6.1, 1.41, 17.82], [-6.1, 4.22, 17.82], [-8.06, 0.0, 19.22], [-5.99, 2.81, 19.22], [-4.12, 2.81, 19.22], [-6.11, 4.24, 20.68], [-6.12, 1.44, 20.62], [-8.06, 2.83, 22.05], [-5.99, 5.59, 22.05], [-4.15, 0.02, 22.05], [-6.07, 1.53, 23.4], [-6.2, 4.43, 23.56], [-8.0, 0.03, 25.13], [-5.94, 2.74, 24.74], [-4.1, 3.15, 24.63], [-5.58, 1.59, 26.04], [-2.06, 1.4, 6.79], [-4.04, 5.62, 7.81], [-1.98, 2.59, 8.06], [-0.07, 2.93, 7.97], [-2.08, 4.35, 9.3], [-2.05, 1.46, 9.46], [-4.02, 2.79, 10.81], [-1.93, 5.54, 10.77], [-0.09, 5.61, 10.77], [-2.06, 1.41, 12.19], [-2.06, 4.22, 12.19], [-4.03, 0.0, 13.6], [-1.95, 2.81, 13.6], [-0.08, 2.81, 13.6], [-2.06, 4.22, 15.01], [-2.06, 1.41, 15.01], [-4.03, 2.81, 16.41], [-1.95, 0.0, 16.41], [-0.08, 0.0, 16.41], [-2.06, 1.41, 17.82], [-2.06, 4.22, 17.82], [-4.03, 0.0, 19.22], [-1.95, 2.81, 19.22], [-0.08, 2.81, 19.22], [-2.05, 4.25, 20.64], [-2.07, 1.45, 20.62], [-4.02, 2.83, 21.97], [-1.92, 5.59, 22.01], [-0.08, 0.04, 22.04], [-2.09, 1.46, 23.4], [-2.05, 4.38, 23.45], [-3.97, 0.07, 24.87], [-2.0, 2.74, 24.71], [-0.15, 2.95, 24.69], [-2.36, 1.74, 26.14], [-10.14, 1.4, 6.79], [-0.0, 5.62, 7.81], [-10.05, 2.59, 8.06], [-8.15, 2.93, 7.97], [-10.16, 4.35, 9.3], [-10.13, 1.46, 9.46], [-12.1, 2.79, 10.81], [-10.01, 5.54, 10.77], [-8.17, 5.61, 10.77], [-10.14, 1.41, 12.19], [-10.14, 4.22, 12.19], [-12.1, 0.0, 13.6], [-10.03, 2.81, 13.6], [-8.16, 2.81, 13.6], [-10.14, 4.22, 15.01], [-10.14, 1.41, 15.01], [-12.1, 2.81, 16.41], [-10.03, 0.0, 16.41], [-8.16, 0.0, 16.41], [-10.14, 1.41, 17.82], [-10.14, 4.22, 17.82], [-12.1, 0.0, 19.22], [-10.03, 2.81, 19.22], [-8.16, 2.81, 19.22], [-10.13, 4.24, 20.7], [-10.13, 1.44, 20.65], [-12.1, 2.82, 22.01], [-10.0, 5.59, 22.06], [-8.18, 0.05, 22.07], [-10.15, 1.43, 23.48], [-10.13, 4.34, 23.61], [-0.07, 0.07, 24.92], [-10.06, 2.7, 24.77], [-8.17, 2.84, 24.89], [-10.48, 1.77, 26.26], [-7.95, 3.17, 38.01], [-8.97, 1.76, 37.44], [-6.08, 3.17, 37.41], [-10.18, 3.17, 36.96], [-8.58, 1.76, 35.64], [-9.7, 3.17, 35.11], [-6.67, 1.76, 35.08], [-10.82, 1.76, 34.55], [-9.19, 3.17, 33.28], [-10.31, 1.76, 32.74], [-7.29, 3.17, 32.73], [-11.44, 3.17, 32.19], [-9.81, 1.77, 30.92], [-10.93, 3.17, 30.38], [-7.89, 1.78, 30.39], [-5.98, 1.76, 29.77], [-10.43, 3.17, 28.57], [-5.62, 1.73, 27.91], [-8.52, 3.2, 28.04], [-6.66, 3.23, 27.42], [-1.89, 3.17, 38.01], [-2.91, 1.76, 37.44], [-0.02, 3.17, 37.41], [-4.12, 3.17, 36.96], [-2.52, 1.76, 35.64], [-3.64, 3.17, 35.11], [-0.61, 1.76, 35.08], [-4.76, 1.76, 34.55], [-3.13, 3.17, 33.28], [-4.26, 1.76, 32.74], [-1.23, 3.17, 32.73], [-5.38, 3.17, 32.17], [-3.75, 1.75, 30.91], [-4.86, 3.15, 30.33], [-1.84, 1.77, 30.37], [-12.06, 1.78, 29.78], [-4.38, 3.13, 28.45], [-11.52, 1.78, 27.94], [-2.41, 3.19, 27.99], [-0.51, 3.25, 27.45], [-7.95, 0.35, 38.01], [-8.97, 4.57, 37.44], [-6.08, 0.36, 37.41], [-10.18, 0.36, 36.96], [-8.58, 4.57, 35.64], [-9.7, 0.36, 35.11], [-6.67, 4.57, 35.08], [-10.82, 4.57, 34.55], [-9.19, 0.36, 33.28], [-10.31, 4.58, 32.74], [-7.29, 0.36, 32.73], [-11.44, 0.36, 32.2], [-9.81, 4.58, 30.93], [-10.95, 0.37, 30.38], [-7.89, 4.56, 30.42], [-5.98, 4.56, 29.86], [-10.45, 0.37, 28.58], [-5.59, 4.53, 28.07], [-8.55, 0.33, 28.2], [-6.72, 0.25, 27.57], [-1.89, 0.35, 38.01], [-2.91, 4.57, 37.44], [-0.02, 0.36, 37.41], [-4.12, 0.36, 36.96], [-2.52, 4.57, 35.64], [-3.64, 0.36, 35.11], [-0.61, 4.57, 35.08], [-4.76, 4.57, 34.55], [-3.13, 0.36, 33.28], [-4.26, 4.58, 32.74], [-1.23, 0.36, 32.73], [-5.38, 0.36, 32.17], [-3.75, 4.57, 30.9], [-4.87, 0.36, 30.33], [-1.87, 4.58, 30.35], [-12.06, 4.58, 29.88], [-4.39, 0.34, 28.45], [-11.61, 4.57, 28.1], [-2.41, 0.34, 27.99], [-0.51, 0.31, 27.47]], "relaxed_positions_A": [[-6.1, 1.4, 6.79], [-8.08, 5.62, 7.81], [-6.02, 2.59, 8.06], [-4.11, 2.93, 7.97], [-6.12, 4.35, 9.3], [-6.09, 1.46, 9.46], [-8.06, 2.79, 10.81], [-5.97, 5.54, 10.77], [-4.13, 5.61, 10.77], [-6.1, 1.41, 12.19], [-6.1, 4.22, 12.19], [-8.06, 0.0, 13.6], [-5.99, 2.81, 13.6], [-4.12, 2.81, 13.6], [-6.1, 4.22, 15.01], [-6.1, 1.41, 15.01], [-8.06, 2.81, 16.41], [-5.99, 0.0, 16.41], [-4.12, 0.0, 16.41], [-6.1, 1.41, 17.82], [-6.1, 4.22, 17.82], [-8.06, 0.0, 19.22], [-5.99, 2.81, 19.22], [-4.12, 2.81, 19.22], [-6.12, 4.24, 20.67], [-6.12, 1.45, 20.62], [-8.07, 2.83, 22.06], [-5.99, 5.59, 22.05], [-4.16, 0.02, 22.04], [-6.08, 1.52, 23.4], [-6.19, 4.43, 23.56], [-8.01, 0.05, 25.1], [-5.93, 2.74, 24.74], [-4.09, 3.12, 24.59], [-5.55, 1.6, 26.04], [-2.06, 1.4, 6.79], [-4.04, 5.62, 7.81], [-1.98, 2.59, 8.06], [-0.07, 2.93, 7.97], [-2.08, 4.35, 9.3], [-2.05, 1.46, 9.46], [-4.02, 2.79, 10.81], [-1.93, 5.54, 10.77], [-0.09, 5.61, 10.77], [-2.06, 1.41, 12.19], [-2.06, 4.22, 12.19], [-4.03, 0.0, 13.6], [-1.95, 2.81, 13.6], [-0.08, 2.81, 13.6], [-2.06, 4.22, 15.01], [-2.06, 1.41, 15.01], [-4.03, 2.81, 16.41], [-1.95, 0.0, 16.41], [-0.08, 0.0, 16.41], [-2.06, 1.41, 17.82], [-2.06, 4.22, 17.82], [-4.03, 0.0, 19.22], [-1.95, 2.81, 19.22], [-0.08, 2.81, 19.22], [-2.06, 4.25, 20.63], [-2.07, 1.45, 20.6], [-4.03, 2.83, 21.97], [-1.92, 5.59, 22.01], [-0.07, 0.04, 22.02], [-2.08, 1.47, 23.35], [-2.05, 4.39, 23.44], [-3.96, 0.06, 24.89], [-2.0, 2.73, 24.69], [-0.13, 2.95, 24.66], [-2.32, 1.69, 26.08], [-10.14, 1.4, 6.79], [-0.0, 5.62, 7.81], [-10.05, 2.59, 8.06], [-8.15, 2.93, 7.97], [-10.16, 4.35, 9.3], [-10.13, 1.46, 9.46], [-12.1, 2.79, 10.81], [-10.01, 5.54, 10.77], [-8.17, 5.61, 10.77], [-10.14, 1.41, 12.19], [-10.14, 4.22, 12.19], [-12.1, 0.0, 13.6], [-10.03, 2.81, 13.6], [-8.16, 2.81, 13.6], [-10.14, 4.22, 15.01], [-10.14, 1.41, 15.01], [-12.1, 2.81, 16.41], [-10.03, 0.0, 16.41], [-8.16, 0.0, 16.41], [-10.14, 1.41, 17.82], [-10.14, 4.22, 17.82], [-12.1, 0.0, 19.22], [-10.03, 2.81, 19.22], [-8.16, 2.81, 19.22], [-10.13, 4.24, 20.68], [-10.13, 1.45, 20.64], [-12.1, 2.83, 22.01], [-10.01, 5.59, 22.07], [-8.18, 0.05, 22.06], [-10.15, 1.43, 23.47], [-10.13, 4.35, 23.58], [-0.06, 0.07, 24.94], [-10.08, 2.7, 24.78], [-8.19, 2.84, 24.88], [-10.49, 1.76, 26.26], [-7.94, 3.16, 38.02], [-8.96, 1.75, 37.45], [-6.07, 3.16, 37.42], [-10.17, 3.16, 36.97], [-8.57, 1.75, 35.65], [-9.69, 3.16, 35.12], [-6.66, 1.75, 35.09], [-10.81, 1.75, 34.56], [-9.18, 3.16, 33.29], [-10.31, 1.76, 32.75], [-7.28, 3.16, 32.74], [-11.43, 3.16, 32.21], [-9.8, 1.76, 30.93], [-10.93, 3.15, 30.39], [-7.89, 1.76, 30.39], [-5.99, 1.76, 29.79], [-10.43, 3.16, 28.6], [-5.62, 1.72, 27.92], [-8.53, 3.19, 28.06], [-6.67, 3.23, 27.43], [-1.88, 3.16, 38.02], [-2.91, 1.75, 37.45], [-0.02, 3.16, 37.42], [-4.11, 3.16, 36.97], [-2.51, 1.75, 35.65], [-3.64, 3.16, 35.12], [-0.6, 1.75, 35.09], [-4.76, 1.75, 34.56], [-3.13, 3.16, 33.29], [-4.25, 1.76, 32.75], [-1.22, 3.16, 32.74], [-5.37, 3.16, 32.18], [-3.74, 1.75, 30.91], [-4.86, 3.14, 30.34], [-1.84, 1.76, 30.38], [-12.07, 1.76, 29.8], [-4.39, 3.13, 28.47], [-11.52, 1.77, 27.96], [-2.41, 3.19, 27.99], [-0.5, 3.23, 27.45], [-7.94, 0.35, 38.02], [-8.96, 4.56, 37.45], [-6.07, 0.35, 37.42], [-10.17, 0.35, 36.97], [-8.57, 4.57, 35.65], [-9.69, 0.35, 35.12], [-6.66, 4.57, 35.09], [-10.81, 4.57, 34.56], [-9.18, 0.35, 33.29], [-10.31, 4.57, 32.75], [-7.28, 0.35, 32.74], [-11.43, 0.35, 32.22], [-9.8, 4.57, 30.94], [-10.94, 0.36, 30.4], [-7.89, 4.55, 30.42], [-5.99, 4.55, 29.86], [-10.46, 0.35, 28.61], [-5.6, 4.54, 28.07], [-8.56, 0.32, 28.19], [-6.72, 0.25, 27.56], [-1.88, 0.35, 38.02], [-2.91, 4.56, 37.45], [-0.02, 0.35, 37.42], [-4.11, 0.35, 36.97], [-2.51, 4.57, 35.65], [-3.64, 0.35, 35.12], [-0.6, 4.57, 35.09], [-4.76, 4.57, 34.56], [-3.13, 0.35, 33.29], [-4.25, 4.57, 32.75], [-1.22, 0.35, 32.74], [-5.37, 0.35, 32.19], [-3.75, 4.56, 30.91], [-4.87, 0.35, 30.35], [-1.86, 4.56, 30.36], [-12.06, 4.57, 29.89], [-4.4, 0.34, 28.49], [-11.6, 4.55, 28.11], [-2.42, 0.32, 28.04], [-0.51, 0.3, 27.48]], "largest_force_eV_per_A": 0.021}, "notes_on_the_results": {"known_limit": "Against measurements of liquid metals on crystals with a gap, this method's works of separation did worse than predicting no change. They are those of ideal, clean faces, and can be many times the measured ones, above all on diamond, SiC and nitrides. ", "warnings": ["BaTiO₃'s bare levels, and so the dipole, are those of its partly filled plane, and may be far from a real surface's. So may the line-up, where the crystals hardly bond.", "The Fermi level has reached r²SCAN's own conduction band, whose carriers hold it back, so the barriers are less sure. The edges are read just behind the relaxed atoms."]}, "run_times": ["structure search with the learned potential PET-MAD and D3 (185 atoms): 407 s on 16 vCPUs (AMD EPYC).", "r²SCAN+rVV10 potentials and edges of a bulk crystal in our DFT code (5 atoms): 7 s on 16 vCPUs (Intel Xeon).", "HSE06 band edges of a bulk crystal in our DFT code (5 atoms): 14 s on 16 vCPUs (Intel Xeon).", "r²SCAN+rVV10 relaxation of a slab in our DFT code, 3 runs (80 to 185 atoms): 61 to 643 s each on 16 vCPUs (AMD EPYC).", "r²SCAN+rVV10 single point of a slab in our DFT code (185 atoms): 467 s on 60 vCPUs (Intel Xeon).", "r²SCAN+rVV10 single point of a slab in our DFT code, 2 runs (80 to 105 atoms): 107 to 170 s each on 16 vCPUs (AMD EPYC)."]}